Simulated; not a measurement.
{"property": "nucleation of a metal on a surface: a small cluster, flat against heaped", "metal": "Ni", "atoms": 2, "substrate": "monolayer MoTe₂", "series": ["Ni clusters on monolayer MoTe₂, by the number of atoms", "Clusters of 2 atoms on monolayer MoTe₂, by the metal", "Clusters of 2 Ni atoms, by the substrate"], "slab": "It's one free-standing layer. Its cell has 48 atoms.", "method": "Plane-wave PAW DFT, with a dipole correction, a 2×2 k-mesh and 0.03 eV of Gaussian smearing, from which the energies are extrapolated to none. r²SCAN+rVV10 (cutoff 510 eV) chose the structures. PBEsol (420 eV) and rev-vdW-DF2 (420 eV) relaxed those again wherever they give a value, with no wider search. Each of these has its own lattice constant. HSE06+D3(BJ) (420 eV) gives single points on r²SCAN+rVV10's structures. In the DFT code each final energy had a search for lower electronic states with collinear spins, which doesn't try every magnetic order. There is no spin–orbit, zero-point or thermal term, and no vibrations were calculated. The free atom is in each method's lowest state, which needn't be the real atom's.", "search": "The learned potentials PET-MAD-S v1.6.0 and PET-OMat-S v1.0.0 (with D3) and a third one relaxed 406 random, grown and altered starts, some of them as deep as the lone adatom, and any that split or came within 4.3 Å of its periodic image was dropped. r²SCAN+rVV10 at 450 eV on a 1×1 k-mesh shifted off Γ began to relax 14 of their low structures, and went on with 3, of which 3 had the full settings. A potential also chose some of the relaxations' steps, but every structure here ends on DFT's own forces (at most 0.06 eV/Å, or 0.08 in the other relaxed methods).", "definitions": "A cluster is heaped if an atom sits on top of others, or stands over 1.2 Å above one and clearly further from the slab, so an upright one counts. Any other is called flat, and can be tilted, puckered or even three-dimensional. Either may be a saddle. One under which a bond of the slab has parted counts apart, as reacted. Reactions, alloying and defects weren't searched for. But for their difference, the energies are of the lower of flat and heaped, and a positive binding is a gain.", "known_errors": "This method missed our own marks against measurements. In r²SCAN+rVV10, dimers' binding on metals had a median error of 47% (0.09 eV; always guessing the measured median gives 34%), too strong in 6 of 14, with the right sign in 10 of 11 changes over 0.1 eV. Lone atoms' binding, nearly all on metals, had a median error of 26% (0.53 eV; always guessing the measured median gives 15%), too strong in 21 of 26, with the right sign in 48 of 62 changes over 0.1 eV. Whether the flat cluster of six is the lower gave the observed wetting in 50 of 59 pairs, and wrongly said 'wets' in 9 and 'does not wet' in 0, while guessing that metals alone are wetted gets 50. No nitride, silica or passivated face was among these. A search of twice the effort from another seed, on 25 random pairs of this sort, ended over 0.1 eV lower for 8 of 129 structures and as much higher for 1 (by at most 1.2 eV, or 11% of that one's binding against free atoms). It found 6 forms that the first hadn't, and missed 3. With a denser mesh (and a metal one layer thicker) or a wider sheet, the binding per atom of 12 clusters of four against free atoms moved by at most 0.09 eV (2%). Heaped less flat moved by at most 0.11 eV (10% of its mean size), but for one case whose new search missed the lowest heap, by 2.0 eV.", "doubts": ["Some of these results are doubtful; see the notes after them."], "note": "Its flat form's atoms differ in height by 1.8 Å, so that form isn't a level layer. Its heaped form reaches 1.9 Å deeper than the flat one, into the surface or a hollow of it, and so isn't a mound on top.", "energies_eV": {"heaped less flat, for the whole cluster (positive if flat is lower)": {"r²SCAN+rVV10": -0.14, "PBEsol": -0.08, "rev-vdW-DF2": -0.04, "HSE06+D3(BJ)": 0.05}, "binding per atom, against lone adatoms": {"r²SCAN+rVV10": -0.37, "PBEsol": -0.34, "rev-vdW-DF2": -0.37, "HSE06+D3(BJ)": -0.43}, "binding of the last atom, against a lone adatom": {"r²SCAN+rVV10": -0.74, "PBEsol": -0.68, "rev-vdW-DF2": -0.74, "HSE06+D3(BJ)": -0.87}, "energy per atom over the bulk metal": {"r²SCAN+rVV10": 1.28, "PBEsol": 1.22, "rev-vdW-DF2": 1.23}, "binding per atom, against free atoms": {"r²SCAN+rVV10": 3.57, "PBEsol": 4.24, "rev-vdW-DF2": 3.65, "HSE06+D3(BJ)": 2.73}}, "agreement_on_the_sign": {"heaped less flat, for the whole cluster (positive if flat is lower)": "too close to tell, as a value is within 0.05 eV of zero", "binding per atom, against lone adatoms": "all 4 methods agree"}, "reacted_over_the_lowest_intact_in_r²SCAN+rVV10_eV": -1.11, "structures_in_r²SCAN+rVV10": {"surface_cell_ang": [[14.16, 0.0], [7.08, 12.26]], "flat": {"shape": "a line", "raised_atoms": 0, "distances_between_neighbours_ang": [2.62], "each_atom's_nearest_in_the_slab_ang": ["Te 2.39, Te 2.39, Te 2.39, Mo 2.54", "Mo 2.33, Mo 2.42, Mo 2.42, Te 2.49, Te 2.52, Te 2.52"], "heights_over_the_clean_slab's_highest_atom_but_H_ang": [0.78, -0.99], "largest_move_of_a_slab_atom_but_H_ang": 0.35, "bader_charge_e": -0.27, "atoms'_Hirshfeld_moments_muB": [0.0, 0.0], "moment_of_the_cell_muB": 0.0, "highest_filled_and_lowest_empty_level_on_the_mesh_from_the_vacuum_eV": [-4.78, -3.88], "binding_within_the_cluster_lifted_off_and_frozen_eV": 1.56, "binding_of_that_frozen_cluster_to_the_slab_eV": 5.44, "distance_to_its_periodic_image_ang": 12.6, "atoms_from_its_middle_ang": ["Ni 0.00 -0.97 0.88", "Ni 0.00 0.97 -0.88"], "nearest_slab_atoms_ang": ["Mo -0.01 -1.24 -1.64", "Te 0.00 -3.26 0.21", "Te 2.05 0.11 0.30", "Te -2.05 0.10 0.30", "Mo 1.95 2.19 -1.62", "Mo -1.96 2.19 -1.62", "Te 0.00 3.22 0.19", "Te 1.74 0.03 -3.34", "Te -1.74 0.03 -3.34", "Te 0.00 3.06 -3.37"]}, "heaped": {"shape": "a line", "raised_atoms": 1, "distances_between_neighbours_ang": [2.21], "each_atom's_nearest_in_the_slab_ang": ["Te 2.35, Te 2.35, Te 2.35, Mo 2.54, Mo 2.54, Mo 2.54", "Te 2.35, Te 2.35, Te 2.35, Mo 2.55, Mo 2.55, Mo 2.55"], "heights_over_the_clean_slab's_highest_atom_but_H_ang": [-0.7, -2.91], "largest_move_of_a_slab_atom_but_H_ang": 0.25, "bader_charge_e": -0.58, "atoms'_Hirshfeld_moments_muB": [0.0, 0.0], "moment_of_the_cell_muB": 0.0, "highest_filled_and_lowest_empty_level_on_the_mesh_from_the_vacuum_eV": [-4.8, -4.1], "binding_within_the_cluster_lifted_off_and_frozen_eV": 2.04, "binding_of_that_frozen_cluster_to_the_slab_eV": 5.1, "distance_to_its_periodic_image_ang": 14.2, "atoms_from_its_middle_ang": ["Ni 0.00 0.00 1.10", "Ni 0.00 0.00 -1.10"], "nearest_slab_atoms_ang": ["Te -1.93 -1.11 -1.85", "Te 0.00 2.23 -1.85", "Te 1.93 -1.11 -1.85", "Te -1.93 -1.11 1.88", "Te 0.00 2.22 1.88", "Te 1.93 -1.11 1.88", "Mo -1.99 1.15 0.01", "Mo 0.00 -2.30 0.01", "Mo 1.99 1.15 0.01"]}, "reacted": {"shape": "a line", "distances_between_neighbours_ang": [2.49], "each_atom's_nearest_in_the_slab_ang": ["Te 2.53, Te 2.53, Te 2.57, Te 2.57, Mo 2.59, Mo 2.59", "Te 2.53, Te 2.53, Te 2.57, Te 2.57, Mo 2.59, Mo 2.59"], "heights_over_the_clean_slab's_highest_atom_but_H_ang": [-1.79, -1.79], "slab_bonds_parted": {"Mo–Te": 2}, "largest_move_of_a_slab_atom_but_H_ang": 1.64, "bader_charge_e": -0.2, "atoms'_Hirshfeld_moments_muB": [0.0, 0.0], "moment_of_the_cell_muB": 0.0, "highest_filled_and_lowest_empty_level_on_the_mesh_from_the_vacuum_eV": [-4.64, -4.26], "distance_to_its_periodic_image_ang": 11.7, "atoms_from_its_middle_ang": ["Ni 0.62 1.08 0.00", "Ni -0.62 -1.08 0.00"], "nearest_slab_atoms_ang": ["Te -1.26 0.73 1.65", "Te -1.26 0.73 -1.65", "Te 0.48 -2.53 -1.81", "Te 2.43 0.85 -1.81", "Te 0.48 -2.53 1.81", "Te 2.43 0.85 1.81", "Mo 1.97 -1.14 0.00", "Mo 2.45 2.92 0.00", "Mo -1.31 -3.58 0.00", "Mo -1.34 2.91 0.00", "Mo -3.20 -0.29 0.00", "Te 0.54 3.82 1.77", "Te 0.54 3.82 -1.77", "Te -3.04 -2.38 1.78", "Te -3.04 -2.38 -1.78"]}}, "states_in_HSE06+D3(BJ)": {"flat": {"moment_of_the_cell_muB": 0.0, "highest_filled_and_lowest_empty_level_on_the_mesh_from_the_vacuum_eV": [-5.08, -3.69]}, "heaped": {"moment_of_the_cell_muB": 0.0, "highest_filled_and_lowest_empty_level_on_the_mesh_from_the_vacuum_eV": [-5.24, -3.91]}, "clean slab": {"band_edges_from_the_vacuum_on_a_3x3_mesh_through_Gamma_eV": [-5.21, -3.7]}, "D3's_part_of_heaped_less_flat_which_can_jump_with_coordination_eV": -0.02}, "lone_adatom": {"binding_against_the_free_atom_eV": {"r²SCAN+rVV10": 3.94, "PBEsol": 4.58, "rev-vdW-DF2": 4.02, "HSE06+D3(BJ)": 3.17}, "in_r²SCAN+rVV10": {"each_atom's_nearest_in_the_slab_ang": ["Mo 2.37, Mo 2.37, Mo 2.37, Te 2.47, Te 2.47, Te 2.47"], "heights_over_the_clean_slab's_highest_atom_but_H_ang": [-1.14], "largest_move_of_a_slab_atom_but_H_ang": 0.24, "bader_charge_e": -0.23, "atoms'_Hirshfeld_moments_muB": [0.0], "moment_of_the_cell_muB": 0.0, "highest_filled_and_lowest_empty_level_on_the_mesh_from_the_vacuum_eV": [-4.99, -3.99]}}, "free_atom's_unpaired_electrons": {"r²SCAN+rVV10": 2.0, "PBEsol": 2.0, "rev-vdW-DF2": 2.0, "HSE06+D3(BJ)": 2.0}, "bulk_metal_cohesive_energy_eV": {"r²SCAN+rVV10": 4.85, "PBEsol": 5.46, "rev-vdW-DF2": 4.88}, "clean_slab_in_r²SCAN+rVV10": {"band_edges_from_the_vacuum_on_a_3x3_mesh_through_Gamma_eV": [-5.07, -3.9]}, "notes_on_the_results": {"doubts": ["The lone adatom lies 1.1 Å below the slab's highest atom but H, and so in the surface or a hollow of it.", "An atom of the flat cluster lies 1.0 Å below the slab's highest atom but H, and so in the surface or a hollow of it.", "An atom of the heaped cluster lies 2.9 Å below the slab's highest atom but H, and so in the surface or a hollow of it.", "With 2 Ni a reacted structure lies lower in r²SCAN+rVV10, so the intact ones that the energies use are only metastable.", "The program questioned the state or energy of the free atom in rev-vdW-DF2 (unfinished_search)."]}, "run_times": ["relaxations with a learned potential, and not DFT, 6 runs (49 to 50 atoms): 1 to 10 s each on one shared H100.", "search for a cluster's structures on the learned potential PET-MAD-S v1.6.0, 2 runs (49 to 50 atoms): 93 to 142 s each on 8 vCPUs (AMD EPYC).", "search for a cluster's structures on the learned potential PET-OMat-S v1.0.0, 2 runs (49 to 50 atoms): 84 to 232 s each on 8 vCPUs (AMD EPYC).", "r²SCAN+rVV10 points of a first look at a cluster, in the DFT code, 4 runs (49 to 50 atoms): 130 to 165 s each on 8 vCPUs (AMD EPYC, AMD EPYC 9755).", "r²SCAN+rVV10 points of a first look at a cluster (first steps chosen on PET-MAD-S v1.6.0, corrected to them), in the DFT code, 6 runs (49 to 50 atoms): 140 to 200 s each on 8 vCPUs (AMD EPYC, AMD EPYC 9755).", "r²SCAN+rVV10 points of a first look at a cluster (first steps chosen on PET-OMat-S v1.0.0, corrected to them), in the DFT code, 5 runs (49 to 50 atoms): 140 to 199 s each on 8 vCPUs (AMD EPYC, AMD EPYC 9755).", "r²SCAN+rVV10 points that relax a cluster (first steps chosen on PET-OMat-S v1.0.0, corrected to them), in the DFT code (50 atoms): 79 s on 8 vCPUs (Intel Xeon).", "r²SCAN+rVV10 points that relax a cluster (first steps chosen on PET-MAD-S v1.6.0, corrected to them), in the DFT code (50 atoms): 89 s on 8 vCPUs (Intel Xeon).", "r²SCAN+rVV10 points that relax a cluster, with the search for lower states (first steps chosen on PET-OMat-S v1.0.0, corrected to them), in the DFT code, 2 runs (49 to 50 atoms): 306 to 761 s each on 16 vCPUs (AMD EPYC).", "r²SCAN+rVV10 points that relax a cluster, with the search for lower states (first steps chosen on PET-MAD-S v1.6.0, corrected to them), in the DFT code (50 atoms): 556 s on 16 vCPUs (Intel Xeon).", "search for a cluster's structures at the lone adatom's depth, on the learned potential PET-MAD-S v1.6.0, 2 runs (50 atoms): 44 to 47 s each on 16 vCPUs (Intel Xeon).", "search for a cluster's structures at the lone adatom's depth, on the learned potential PET-OMat-S v1.0.0, 2 runs (50 atoms): 38 to 61 s each on 16 vCPUs (AMD EPYC, Intel Xeon).", "r²SCAN+rVV10 points of a first look at a cluster (first steps chosen on PET-MAD-S v1.6.0, corrected to them), in the DFT code, 3 runs (50 atoms): 18 to 29 s each on one H100.", "r²SCAN+rVV10 points of a first look at a cluster (first steps chosen on PET-OMat-S v1.0.0, corrected to them), in the DFT code, 2 runs (50 atoms): 17 to 24 s each on one H100.", "r²SCAN+rVV10 points that relax a cluster (first steps chosen on PET-MAD-S v1.6.0, corrected to them), in the DFT code (50 atoms): 27 s on one H100.", "r²SCAN+rVV10 points that relax a cluster, with the search for lower states (first steps chosen on PET-MAD-S v1.6.0, corrected to them), in the DFT code (50 atoms): 49 s on one H100.", "PBEsol points that relax a cluster, with the search for lower states (first steps chosen on PET-OMat-S v1.0.0, corrected to them), in the DFT code, 2 runs (49 to 50 atoms): 116 to 152 s each on 16 vCPUs (AMD EPYC).", "rev-vdW-DF2 points that relax a cluster, with the search for lower states (first steps chosen on PET-OMat-S v1.0.0, corrected to them), in the DFT code, 2 runs (49 to 50 atoms): 166 to 195 s each on 16 vCPUs (AMD EPYC).", "HSE06+D3(BJ) single point of a cluster on its slab, with the search for lower states, in the DFT code, 2 runs (50 atoms): 86 to 142 s each on one H100.", "r²SCAN+rVV10 single points of a cluster lifted off its slab, with the search for lower states, in the DFT code, 2 runs (2 atoms): 464 to 1,347 s each on 8 vCPUs (Intel Xeon).", "PBEsol points that relax a cluster, with the search for lower states (first steps chosen on PET-MAD-S v1.6.0, corrected to them), in the DFT code (50 atoms): 317 s on 16 vCPUs (Intel Xeon).", "rev-vdW-DF2 points that relax a cluster, with the search for lower states (first steps chosen on PET-MAD-S v1.6.0, corrected to them), in the DFT code (50 atoms): 343 s on 16 vCPUs (Intel Xeon).", "r²SCAN+rVV10 scan of a sheet's lattice constant in the DFT code (3 atoms): 17 s on 8 vCPUs (AMD EPYC).", "r²SCAN+rVV10 relaxation of a clean slab (48 atoms): 267 s on 16 vCPUs (AMD EPYC).", "test of whether clusters break a slab's bonds, on the learned potential PET-MAD-S v1.6.0 (52 atoms): 104 s on 4 vCPUs (AMD EPYC).", "test of whether clusters break a slab's bonds, on the learned potential PET-OMat-S v1.0.0 (52 atoms): 80 s on 4 vCPUs (AMD EPYC).", "drawing of a cluster's random starts, 14 runs (49 to 54 atoms): 2 to 4 s each on 4 vCPUs (AMD EPYC, Intel Xeon).", "PBEsol scan of a sheet's lattice constant in the DFT code (3 atoms): 17 s on 8 vCPUs (AMD EPYC).", "PBEsol relaxation of a clean slab, 2 runs (48 atoms): 13 to 83 s each on 16 vCPUs (AMD EPYC).", "rev-vdW-DF2 scan of a sheet's lattice constant in the DFT code (3 atoms): 22 s on 8 vCPUs (AMD EPYC).", "rev-vdW-DF2 relaxation of a clean slab, 2 runs (48 atoms): 18 to 296 s each on 16 vCPUs (AMD EPYC, Intel Xeon).", "HSE06+D3(BJ) single point of a cluster on its slab, with the search for lower states, in the DFT code (49 atoms): 2,949 s on 32 vCPUs (AMD EPYC 9755).", "r²SCAN+rVV10 single point of a clean slab, with the search for lower states, in the DFT code (48 atoms): 254 s on 16 vCPUs (AMD EPYC).", "r²SCAN+rVV10 states of a free atom in the DFT code (1 atoms): 150 s on 8 vCPUs (AMD EPYC).", "r²SCAN+rVV10 relaxation of a bulk metal in the DFT code (1 atoms): 9 s on 8 vCPUs (AMD EPYC).", "r²SCAN+rVV10 single point of a clean slab, for its band edges, in the DFT code (48 atoms): 7 s on one H200.", "PBEsol single point of a clean slab, with the search for lower states, in the DFT code (48 atoms): 52 s on 16 vCPUs (AMD EPYC).", "PBEsol states of a free atom in the DFT code (1 atoms): 58 s on 8 vCPUs (AMD EPYC).", "PBEsol relaxation of a bulk metal in the DFT code (1 atoms): 9 s on 8 vCPUs (AMD EPYC).", "rev-vdW-DF2 single point of a clean slab, with the search for lower states, in the DFT code (48 atoms): 66 s on 16 vCPUs (AMD EPYC).", "rev-vdW-DF2 states of a free atom in the DFT code (1 atoms): 288 s on 8 vCPUs (AMD EPYC).", "rev-vdW-DF2 relaxation of a bulk metal in the DFT code (1 atoms): 9 s on 8 vCPUs (AMD EPYC).", "HSE06+D3(BJ) single point of a clean slab, with the search for lower states, in the DFT code (48 atoms): 43 s on one H200.", "HSE06+D3(BJ) states of a free atom in the DFT code (1 atoms): 130 s on 8 vCPUs (AMD EPYC).", "HSE06+D3(BJ) single point of a clean slab, for its band edges, in the DFT code (48 atoms): 14 s on one H200."]}